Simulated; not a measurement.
{"property": "nucleation of a metal on a surface: a small cluster, flat against heaped", "metal": "Bi", "atoms": 2, "substrate": "bare GaAs(110)", "series": ["Bi clusters on bare GaAs(110), by the number of atoms", "Clusters of 2 atoms on bare GaAs(110), by the metal", "Clusters of 2 Bi atoms, by the substrate"], "slab": "The slab was cut from the bulk crystal, with 5 atomic layers and a bare, relaxed back. The lowest 2 are held. Its cell has 60 atoms.", "method": "Plane-wave PAW DFT in our DFT code, with a dipole correction, a 2×2 k-mesh shifted off Γ and 0.03 eV of Gaussian smearing, from which the energies are extrapolated to none. r²SCAN+rVV10 (cutoff 450 eV) chose the structures. PBEsol (420 eV) and rev-vdW-DF2 (420 eV) relaxed those again wherever they give a value, with no wider search. All are on r²SCAN+rVV10's lattice. HSE06+D3(BJ) (420 eV) gives single points on r²SCAN+rVV10's structures. In our DFT code each final energy had a search for lower electronic states with collinear spins, which doesn't try every magnetic order. There is no spin–orbit, zero-point or thermal term, and no vibrations were calculated. The free atom is in each method's lowest state, which needn't be the real atom's.", "search": "The learned potentials PET-MAD-S v1.6.0 and PET-OMat-S v1.0.0 (with D3) and a third one relaxed 350 random, grown and altered starts, and any that split or came within 4.3 Å of its periodic image was dropped. r²SCAN+rVV10 at 450 eV on a 1×1 k-mesh shifted off Γ began to relax 14 of their low structures, and went on with 5, of which 2 had the full settings. A potential also chose some of the relaxations' steps, but every structure here ends on DFT's own forces (at most 0.06 eV/Å, or 0.08 in the other relaxed methods).", "definitions": "A cluster is heaped if an atom sits on top of others, or stands over 1.2 Å above one and clearly further from the slab, so an upright one counts. Any other is called flat, and can be tilted, puckered or even three-dimensional. Either may be a saddle. One under which a bond of the slab has parted counts apart, as reacted. Reactions, alloying and defects weren't searched for. But for their difference, the energies are of the lower of flat and heaped, and a positive binding is a gain.", "known_errors": "This method missed our own marks against measurements. In r²SCAN+rVV10, dimers' binding on metals had a median error of 47% (0.09 eV; always guessing the measured median gives 34%), too strong in 6 of 14, with the right sign in 10 of 11 changes over 0.1 eV. Lone atoms' binding, nearly all on metals, had a median error of 26% (0.53 eV; always guessing the measured median gives 15%), too strong in 21 of 26, with the right sign in 48 of 62 changes over 0.1 eV. Whether the flat cluster of six is the lower gave the observed wetting in 50 of 59 pairs, and wrongly said 'wets' in 9 and 'does not wet' in 0, while guessing that metals alone are wetted gets 50. No nitride, silica or passivated face was among these. A search of twice the effort from another seed, on 25 random pairs of this sort, ended over 0.1 eV lower for 8 of 129 structures and as much higher for 1 (by at most 1.2 eV, or 11% of that one's binding against free atoms). It found 6 forms that the first hadn't, and missed 3. With a denser mesh (and a metal one layer thicker) or a wider sheet, the binding per atom of 12 clusters of four against free atoms moved by at most 0.09 eV (2%). Heaped less flat moved by at most 0.11 eV (10% of its mean size), but for one case whose new search missed the lowest heap, by 2.0 eV.", "energies_eV": {"heaped less flat, for the whole cluster (positive if flat is lower)": {"r²SCAN+rVV10": 0.96, "PBEsol": 1.18, "rev-vdW-DF2": 1.07, "HSE06+D3(BJ)": 1.1}, "binding per atom, against lone adatoms": {"r²SCAN+rVV10": 0.31, "PBEsol": 0.33, "rev-vdW-DF2": 0.29, "HSE06+D3(BJ)": 0.34}, "binding of the last atom, against a lone adatom": {"r²SCAN+rVV10": 0.62, "PBEsol": 0.66, "rev-vdW-DF2": 0.59, "HSE06+D3(BJ)": 0.68}, "binding per atom, against free atoms": {"r²SCAN+rVV10": 2.08, "PBEsol": 2.46, "rev-vdW-DF2": 2.34, "HSE06+D3(BJ)": 2.37}}, "agreement_on_the_sign": {"heaped less flat, for the whole cluster (positive if flat is lower)": "all 4 methods agree", "binding per atom, against lone adatoms": "all 4 methods agree"}, "structures_in_r²SCAN+rVV10": {"surface_cell_ang": [[11.98, 0.0], [0.0, 11.3]], "flat": {"shape": "a line", "raised_atoms": 0, "distances_between_neighbours_ang": [2.95], "each_atom's_nearest_in_the_slab_ang": ["As 2.86, Ga 2.87", "Ga 2.70, As 2.87"], "heights_over_the_clean_slab's_highest_atom_but_H_ang": [1.58, 1.99], "largest_move_of_a_slab_atom_but_H_ang": 0.61, "bader_charge_e": 0.26, "atoms'_Hirshfeld_moments_muB": [0.0, 0.0], "moment_of_the_cell_muB": 0.0, "highest_filled_and_lowest_empty_level_on_the_mesh_from_the_vacuum_eV": [-5.0, -3.64], "binding_within_the_cluster_lifted_off_and_frozen_eV": 1.98, "binding_of_that_frozen_cluster_to_the_slab_eV": 2.19, "distance_to_its_periodic_image_ang": 9.6, "atoms_from_its_middle_ang": ["Bi -1.07 -0.99 -0.21", "Bi 1.07 0.99 0.21"], "nearest_slab_atoms_ang": ["Ga 2.09 1.31 -2.27", "As -0.03 -2.99 -1.98", "Ga -1.89 1.04 -2.05", "As -0.06 2.69 -1.81"]}, "heaped": {"shape": "a line", "raised_atoms": 1, "distances_between_neighbours_ang": [2.94], "each_atom's_nearest_in_the_slab_ang": ["As 4.30", "As 2.82, Ga 3.03, Ga 3.05"], "heights_over_the_clean_slab's_highest_atom_but_H_ang": [3.84, 1.1], "largest_move_of_a_slab_atom_but_H_ang": 0.35, "bader_charge_e": 0.12, "atoms'_Hirshfeld_moments_muB": [1.8, 0.0], "moment_of_the_cell_muB": 2.0, "highest_filled_and_lowest_empty_level_on_the_mesh_from_the_vacuum_eV": [-4.92, -3.77], "binding_within_the_cluster_lifted_off_and_frozen_eV": 1.99, "binding_of_that_frozen_cluster_to_the_slab_eV": 1.22, "distance_to_its_periodic_image_ang": 10.6, "atoms_from_its_middle_ang": ["Bi -0.04 -0.53 1.37", "Bi 0.04 0.53 -1.37"], "nearest_slab_atoms_ang": ["As 0.04 -1.97 -2.68", "Ga -1.86 2.35 -2.88", "Ga 1.95 2.36 -2.89"]}}, "states_in_HSE06+D3(BJ)": {"flat": {"moment_of_the_cell_muB": 0.0, "highest_filled_and_lowest_empty_level_on_the_mesh_from_the_vacuum_eV": [-5.15, -3.43]}, "heaped": {"moment_of_the_cell_muB": 2.0, "highest_filled_and_lowest_empty_level_on_the_mesh_from_the_vacuum_eV": [-5.05, -3.63]}, "clean slab": {"band_edges_from_the_vacuum_on_a_2x2_mesh_through_Gamma_eV": [-5.33, -4.0]}, "D3's_part_of_heaped_less_flat_which_can_jump_with_coordination_eV": 0.17}, "lone_adatom": {"binding_against_the_free_atom_eV": {"r²SCAN+rVV10": 1.77, "PBEsol": 2.13, "rev-vdW-DF2": 2.05, "HSE06+D3(BJ)": 2.03}, "in_r²SCAN+rVV10": {"each_atom's_nearest_in_the_slab_ang": ["As 2.85, Ga 2.95, Ga 2.95"], "heights_over_the_clean_slab's_highest_atom_but_H_ang": [1.12], "largest_move_of_a_slab_atom_but_H_ang": 0.38, "bader_charge_e": 0.15, "atoms'_Hirshfeld_moments_muB": [0.6], "moment_of_the_cell_muB": 1.0, "highest_filled_and_lowest_empty_level_on_the_mesh_from_the_vacuum_eV": [-5.02, -4.22]}}, "free_atom's_unpaired_electrons": {"r²SCAN+rVV10": 3.0, "PBEsol": 3.0, "rev-vdW-DF2": 3.0, "HSE06+D3(BJ)": 3.0, "r²SCAN+rVV10 in VASP": 3.0}, "clean_slab_in_r²SCAN+rVV10": {"band_edges_from_the_vacuum_on_a_2x2_mesh_through_Gamma_eV": [-5.17, -4.16]}, "run_times": ["relaxations with a learned potential, and not DFT, 5 runs (61 to 62 atoms): 1 to 5 s each on one shared H100.", "search for a cluster's structures on the learned potential PET-MAD-S v1.6.0, 2 runs (61 to 62 atoms): 135 to 177 s each on 8 vCPUs (AMD EPYC, Intel Xeon).", "search for a cluster's structures on the learned potential PET-OMat-S v1.0.0, 2 runs (61 to 62 atoms): 145 to 270 s each on 8 vCPUs (AMD EPYC).", "r²SCAN+rVV10 points of a first look at a cluster, in our DFT code, 9 runs (61 to 62 atoms): 96 to 846 s each on 8 vCPUs (AMD EPYC, AMD EPYC 9755, Intel Xeon).", "r²SCAN+rVV10 points of a first look at a cluster (first steps chosen on PET-MAD-S v1.6.0, corrected to them), in our DFT code, 5 runs (61 to 62 atoms): 167 to 576 s each on 8 vCPUs (AMD EPYC, Intel Xeon).", "r²SCAN+rVV10 points of a first look at a cluster (first steps chosen on PET-OMat-S v1.0.0, corrected to them), in our DFT code, 7 runs (61 to 62 atoms): 112 to 586 s each on 8 vCPUs (AMD EPYC, AMD EPYC 9755, Intel Xeon).", "r²SCAN+rVV10 points that relax a cluster (first steps chosen on PET-OMat-S v1.0.0, corrected to them), in our DFT code, 2 runs (62 atoms): 527 to 618 s each on 8 vCPUs (AMD EPYC).", "r²SCAN+rVV10 points that relax a cluster, in our DFT code (62 atoms): 72 s on 8 vCPUs (AMD EPYC).", "r²SCAN+rVV10 points that relax a cluster, with the search for lower states, in our DFT code, 2 runs (62 atoms): 248 to 251 s each on 16 vCPUs (AMD EPYC, Intel Xeon).", "PBEsol points that relax a cluster, with the search for lower states, in our DFT code, 2 runs (62 atoms): 170 to 232 s each on 16 vCPUs (AMD EPYC, Intel Xeon).", "rev-vdW-DF2 points that relax a cluster, with the search for lower states, in our DFT code, 2 runs (62 atoms): 162 to 257 s each on 16 vCPUs (AMD EPYC).", "HSE06+D3(BJ) single point of a cluster on its slab, with the search for lower states, in our DFT code, 3 runs (61 to 62 atoms): 548 to 815 s each on 32 vCPUs (AMD EPYC).", "r²SCAN+rVV10 single points of a cluster lifted off its slab, with the search for lower states, in our DFT code, 2 runs (2 atoms): 52 to 104 s each on 8 vCPUs (AMD EPYC, Intel Xeon).", "r²SCAN+rVV10 relaxation of a clean slab in our DFT code (60 atoms): 111 s on 16 vCPUs (AMD EPYC).", "test of whether clusters break a slab's bonds, on the learned potential PET-MAD-S v1.6.0 (64 atoms): 67 s on 4 vCPUs (Intel Xeon).", "test of whether clusters break a slab's bonds, on the learned potential PET-OMat-S v1.0.0 (64 atoms): 70 s on 4 vCPUs (AMD EPYC).", "r²SCAN+rVV10 points that relax a cluster (first steps chosen on PET-MAD-S v1.6.0, corrected to them), in our DFT code, 2 runs (61 atoms): 58 to 473 s each on 8 vCPUs (AMD EPYC, AMD EPYC 9755).", "r²SCAN+rVV10 points that relax a cluster, with the search for lower states (first steps chosen on PET-MAD-S v1.6.0, corrected to them), in our DFT code (61 atoms): 314 s on 16 vCPUs (AMD EPYC).", "PBEsol relaxation of a clean slab in our DFT code, 2 runs (60 atoms): 14 to 120 s each on 16 vCPUs (AMD EPYC).", "PBEsol points that relax a cluster, with the search for lower states (first steps chosen on PET-MAD-S v1.6.0, corrected to them), in our DFT code (61 atoms): 287 s on 16 vCPUs (AMD EPYC).", "rev-vdW-DF2 relaxation of a clean slab in our DFT code, 2 runs (60 atoms): 21 to 249 s each on 16 vCPUs (AMD EPYC, Intel Xeon).", "rev-vdW-DF2 points that relax a cluster, with the search for lower states (first steps chosen on PET-MAD-S v1.6.0, corrected to them), in our DFT code (61 atoms): 119 s on 16 vCPUs (AMD EPYC).", "r²SCAN+rVV10 single point of a clean slab, with the search for lower states, in our DFT code (60 atoms): 86 s on 16 vCPUs (AMD EPYC).", "r²SCAN+rVV10 states of a free atom in our DFT code (1 atoms): 44 s on 8 vCPUs (AMD EPYC).", "r²SCAN+rVV10 single point of a clean slab, for its band edges, in our DFT code (60 atoms): 9 s on one H200.", "PBEsol single point of a clean slab, with the search for lower states, in our DFT code (60 atoms): 54 s on 16 vCPUs (AMD EPYC).", "PBEsol states of a free atom in our DFT code (1 atoms): 13 s on 8 vCPUs (AMD EPYC).", "rev-vdW-DF2 single point of a clean slab, with the search for lower states, in our DFT code (60 atoms): 70 s on 16 vCPUs (AMD EPYC).", "rev-vdW-DF2 states of a free atom in our DFT code (1 atoms): 22 s on 8 vCPUs (AMD EPYC).", "HSE06+D3(BJ) single point of a clean slab, with the search for lower states, in our DFT code (60 atoms): 43 s on one H200.", "HSE06+D3(BJ) states of a free atom in our DFT code (1 atoms): 27 s on 8 vCPUs (AMD EPYC).", "HSE06+D3(BJ) single point of a clean slab, for its band edges, in our DFT code (60 atoms): 15 s on one H200."]}